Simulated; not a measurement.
{"property": "local vibrational modes of a defect", "host": "wurtzite GaN", "formula": "GaN", "defect": "Fe on a site of Ga paired with an interstitial N", "symbol": "Fe_Ga–N_i", "charge": "0", "space_group_of_the_host": "P6_3mc", "series": ["Local modes of an interstitial N paired with another defect, in wurtzite GaN", "Local modes of Fe_Ga–N_i in wurtzite GaN, by charge", "Local modes of Fe_Ga–N_i(0) across hosts"], "method": "Every value is calculated by DFT, and not measured, in the plane-wave PAW program VASP 6.6.1, and is in the meta-GGA r²SCAN unless it's under another method's name. The cell has 72 sites, on the lattice of r²SCAN in our DFT code, with one mean-value k-point, a cutoff of 500 eV and the PAW files Fe_pv, Ga_d_GW and N_GW_new. Each run began with a rough one in PBEsol. The form and spin that it starts from were the lowest at this charge in HSE06, in a search of many sites, shapes and spins in our DFT code, on an earlier build, in which this charge is stable for some Fermi levels. That leaves out states whose carrier spreads into the host's bands. Such a search misses a lower form in about 4% of cases. r²SCAN relaxed that start, and moved the light atom (N#1) by ±0.02 Å along three axes. The other force constants began as the perfect supercell's in r²SCAN, with guessed springs for new bonds. Those that a local mode needs were then calculated, by further moves along it, until at least 95% of it lay along calculated moves. That analysis is by our own code. To compare methods, the screened hybrid HSE06 and the GGAs PBEsol and RPBE were each set to relax the defect in that cell, and to move it there along the highest of those modes, up to three (only the highest of a degenerate set), allowing for a small change in their shape. All keep that one lattice. Each method's own would change its values. There is no dispersion term, spin–orbit coupling, temperature or zero-point expansion of the lattice.", "lab_check": "For modes of heavier atoms, r²SCAN passed a check against 45 measured lines in semiconductors, with none in an oxide. It found no mode for one. Its harmonic values of the rest were 2.0% off on average and 9% at worst, and its changes between defects in one host were 8% off, with the right sign in 269 of the 270 that were over 3%. HSE06 was about 2% off, and PBEsol and RPBE 3 to 4% too low. Over both H and heavier atoms, 45 isotope shifts were 4.6% off. Most of the measured lines were read in abstracts, reviews and tables, and no mode in a gap of the host's bands was among them.", "known_error": "In 95 defects in oxides, nitrides and other crystals with wide gaps, a cell of about twice this size changed local modes by 0.5% on average and 2.6% at most, but for one that relaxed otherwise. A 2×2×2 k-mesh changed those of about 120 defects by 0.2% on average and 3% at most. Harder PAW files at 950 eV changed 115 defects' modes by 0.5% on average and 7% at most. Moving every atom changed three defects' by at most 0.2%. A mode near a band's edge can count as local in one cell and not in another, and one can be missed if it's weakly localised, above all in a gap, or if it lies mostly on a displaced neighbour. Under 1,000 cm⁻¹ HSE06's values, which come from its forces, are now and then rough. ", "definitions": "A local mode here lies outside the perfect crystal's phonon bands (over 1% above their top, or in a gap and 2.5% clear of them), and has at least 30% of its kinetic energy on the light atoms and their neighbours. The defect's other atoms may have modes of their own, which are given apart, and only where they were calculated and lie over 2% above the bands. The point group is that of the atoms within about 3 Å of the defect, to 0.05 Å. Modes that it makes degenerate are given as one, at their mean, since the cell's shape and its k-points can split them, and can lower the point group too. Wavenumbers are harmonic unless they're called anharmonic, and are for each element's commonest isotope. Whether a mode shows in infrared absorption or Raman scattering isn't calculated. A light atom's force constants and own wavenumbers are with every other atom held, along its three principal axes, and aren't lines of a spectrum. Its quartiles are those of the wavenumbers among which its kinetic energy along that axis is shared once all atoms move. Inside the host's bands these are rough, since they rest mostly on the perfect crystal's force constants, and are no sharp lines. A small v is a vacancy.", "structure_in_r²SCAN": {"shape": "One Fe lies on a 4-fold site of Ga, with 5 N at 1.76 to 2.05 Å. One N lies 0.82 Å from a 4-fold site of N, with 1 N at 1.32 Å, 1 Fe at 1.76 Å and 1 Ga at 1.86 Å. Those two atoms are 1.76 Å apart. Of the host's other atoms, these have drawn apart: Ga–N from 1.95 to 2.87 Å.", "point_group": "Cs", "atoms_Å": {"N#1": "0.000 0.000 0.000", "N#2": "-0.683 0.396 1.064", "Fe#3": "1.087 -0.625 1.240", "Ga#4": "-0.427 0.245 -1.795"}, "largest_force_left_eV/Å": 0.003}, "electrons_in_r²SCAN": {"net_spin_μB": 4, "moments_in_the_atoms'_spheres_μB": {"N#1": 0.18, "Fe#3": 3.15}, "least_gap_within_one_spin_at_the_k_point_eV": 1.75, "energies_of_other_net_spins_above_it_unrelaxed_eV": {"2 μB": 0.91, "6 μB": 1.39}}, "top_of_the_host's_phonon_bands_in_r²SCAN": "742 cm⁻¹, from the force constants of a perfect cell of 156 sites. Those lack the long-range field of the longest longitudinal optical waves, which may lie higher, or in a gap. Without that field a gap among the optical bands can also close, and a mode in it then isn't listed.", "local_modes": [{"r²SCAN_wavenumber_cm⁻¹": 1286, "degeneracy": 1, "lies": "73% above the host's phonon bands", "motion": "It mainly stretches N#2–N#1.", "shares_of_its_kinetic_energy": {"N#1": 0.56, "N#2": 0.42}, "moves_for_a_longest_of_1": {"N#1": "0.30 -0.17 -0.94", "N#2": "-0.49 0.28 0.66"}, "changes_of_bonds_with_those_moves": {"N#1–N#2": 1.82, "N#1–Fe#3": 0.46, "N#1–Ga#4": -0.84}, "direction_of_N#1's_move": "20° from the c axis", "isotopes_in_r²SCAN": [{"change": "¹⁵N in place of ¹⁴N at N#1", "wavenumber_cm⁻¹": 1262, "shift_cm⁻¹": -24.1}, {"change": "¹⁵N in place of ¹⁴N at N#2", "wavenumber_cm⁻¹": 1268, "shift_cm⁻¹": -18.0}], "by_method_cm⁻¹": {"r²SCAN": 1286, "HSE06": 1351, "PBEsol": 1280, "RPBE": 1267}, "methods'_range_as_%_of_their_mean": 6.5}, {"r²SCAN_wavenumber_cm⁻¹": 864, "degeneracy": 1, "lies": "16% above the host's phonon bands", "motion": "It mainly stretches Fe#3–N#1.", "shares_of_its_kinetic_energy": {"N#1": 0.74, "N#2": 0.13, "Fe#3": 0.09}, "moves_for_a_longest_of_1": {"N#1": "-0.68 0.39 -0.62", "N#2": "0.27 -0.16 -0.27", "Fe#3": "0.09 -0.05 0.13", "Ga#4": "0.01 -0.01 0.06"}, "changes_of_bonds_with_those_moves": {"N#1–N#2": -0.37, "N#1–Fe#3": 1.16, "N#1–Ga#4": -0.87}, "direction_of_N#1's_move": "52° from the c axis", "isotopes_in_r²SCAN": [{"change": "¹⁵N in place of ¹⁴N at N#1", "wavenumber_cm⁻¹": 843, "shift_cm⁻¹": -21.7}], "by_method_cm⁻¹": {"r²SCAN": 864, "HSE06": 837, "PBEsol": 857, "RPBE": 850}, "methods'_range_as_%_of_their_mean": 3.2}, {"r²SCAN_wavenumber_cm⁻¹": 474, "degeneracy": 1, "lies": "in the gap between the host's phonon bands, from 342 to 538 cm⁻¹", "shares_of_its_kinetic_energy": {"N#2": 0.44, "N#1": 0.26, "Fe#3": 0.09, "Ga#4": 0.02}, "moves_for_a_longest_of_1": {"N#1": "-0.54 0.31 0.46", "N#2": "-0.86 0.51 0.06", "Fe#3": "0.19 -0.11 0.07", "Ga#4": "0.01 0.00 -0.10"}, "changes_of_bonds_with_those_moves": {"N#1–N#2": -0.1, "N#1–Fe#3": 0.32, "N#1–Ga#4": 0.38}, "direction_of_N#1's_move": "54° from the c axis", "isotopes_in_r²SCAN": [{"change": "¹⁵N in place of ¹⁴N at N#1", "wavenumber_cm⁻¹": 470, "shift_cm⁻¹": -4.3}, {"change": "¹⁵N in place of ¹⁴N at N#2", "wavenumber_cm⁻¹": 467, "shift_cm⁻¹": -7.0}], "by_method_cm⁻¹": {"r²SCAN": 474, "HSE06": 452, "PBEsol": 471, "RPBE": 473}, "methods'_range_as_%_of_their_mean": 4.8}, {"r²SCAN_wavenumber_cm⁻¹": 387, "degeneracy": 1, "lies": "in the gap between the host's phonon bands, from 342 to 538 cm⁻¹", "motion": "It's mostly a motion of other atoms, with under a tenth of its kinetic energy on N#1.", "shares_of_its_kinetic_energy": {"N#2": 0.68, "N#1": 0.1, "Ga#4": 0.09}, "moves_for_a_longest_of_1": {"N#1": "-0.26 0.15 0.22", "N#2": "0.41 -0.24 0.88", "Ga#4": "0.02 -0.02 -0.16"}, "changes_of_bonds_with_those_moves": {"N#1–Ga#4": 0.28}, "isotopes_in_r²SCAN": [{"change": "¹⁵N in place of ¹⁴N at N#1", "wavenumber_cm⁻¹": 385, "shift_cm⁻¹": -1.3}, {"change": "¹⁵N in place of ¹⁴N at N#2", "wavenumber_cm⁻¹": 378, "shift_cm⁻¹": -8.8}]}], "light_atoms_in_r²SCAN": [{"atom": "N#1", "neighbours_Å": {"N#2": 1.325, "Fe#3": 1.763, "Ga#4": 1.861}, "principal_axes": [{"axis": "-0.11 0.07 0.99", "force_constant_eV/Å²": 55.5, "own_wavenumber_cm⁻¹": 1038, "quartiles_cm⁻¹": [540, 1290, 1290]}, {"axis": "0.86 -0.50 0.13", "force_constant_eV/Å²": 27.3, "own_wavenumber_cm⁻¹": 727, "quartiles_cm⁻¹": [470, 860, 860]}, {"axis": "0.50 0.87 0.00", "force_constant_eV/Å²": 2.79, "own_wavenumber_cm⁻¹": 233, "quartiles_cm⁻¹": [140, 220, 270]}]}], "bonds_by_method_Å": {"N#1–N#2": {"r²SCAN": 1.325, "HSE06": 1.31, "PBEsol": 1.327, "RPBE": 1.332}}, "host_crystal": {"primitive_cell_Å": ["3.1839 0.0000 0.0000", "-1.5920 2.7574 0.0000", "0.0000 0.0000 5.1846"], "supercell_matrices": {"72 sites": [[-2, 1, 1], [2, -1, 1], [3, 3, 1]]}}, "run_times": ["r²SCAN relaxation, force constants and local modes, in VASP, in the small cell (73 atoms): 9,018 s on 16 vCPUs (AMD EPYC).", "HSE06 relaxation and displacements, in VASP, in the small cell (73 atoms): 20,095 s on 32 vCPUs (Intel Xeon).", "PBEsol relaxation and displacements, in VASP, in the small cell (73 atoms): 815 s on 16 vCPUs (AMD EPYC).", "RPBE relaxation and displacements, in VASP, in the small cell (73 atoms): 1,021 s on 16 vCPUs (AMD EPYC).", "r²SCAN single point at another spin, in VASP, in the small cell, 2 runs (73 atoms): 206 to 292 s each on 16 vCPUs (AMD EPYC, Intel Xeon)."]}